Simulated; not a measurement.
{"formula": "FrScS2", "space_group": "R-3m", "property": "effective masses", "method": {"name": "r²SCAN+rVV10 without spin–orbit coupling or phonons, as the bare bands' conductivity masses, averaged over each edge's carriers at 300 K", "program": "The DFT code and BoltzTraP2 26.3.1", "known_error": "In our tests against HSE06 with spin–orbit coupling, r²SCAN's mean masses were 8% off for the electrons of 12 semiconductors and 13% off for the holes of nine, which were mostly too light."}, "notes": ["A carrier's mass is the harmonic mean over directions.", "The distance to the next band is the least at one k-point, among the states within 0.1 eV of the edge.", "Spin–orbit coupling on its heavy atoms can change the masses markedly.", "Coordinates of k are in the reciprocal axes of the conventional cell.", "The remaining notes are on the crystal's structure and ground state.", "Nearly all the compounds of Fr from which the hull is built are copies of like elements' compounds, so a missing competing phase is likelier than usual.", "The gap in r²SCAN+rVV10 is typically 20 to 30% too narrow, by our tests."], "values": {"electron_mass_mₑ": 0.52, "electron_masses_by_direction_mₑ": {"in the ab plane": 0.48, "along c": 0.63}, "electron_density_of_states_mass_mₑ": 1.3, "effective_density_of_conduction_states_at_300_K_per_cm3": 3.7e+19, "conduction_bottom_at": "zone-boundary point k = (0, 0.5, 1)", "distance_to_the_next_conduction_band_eV": 1.57, "hole_mass_mₑ": 0.91, "hole_masses_by_direction_mₑ": {"in the ab plane": 1.4, "along c": 0.52}, "hole_density_of_states_mass_mₑ": 1.3, "effective_density_of_valence_states_at_300_K_per_cm3": 3.6e+19, "valence_top_at": "Γ", "distance_to_the_next_valence_band_eV": 0.0}, "structure": {"cell": {"a": 3.881, "c": 24.186}, "sites": [["Fr", "3a", 0, 0, 0], ["Sc", "3b", 0, 0, 0.5], ["S", "6c", 0, 0, 0.2235]], "relaxed_in": "r²SCAN+rVV10", "starting_structure": "a guess, made by putting other elements into another crystal's structure, with its cell estimated from like compounds, by learned potentials and a fit to DFT's volumes"}, "ground_state": {"method": "r²SCAN+rVV10", "program": "dft", "energy_above_hull_meV_per_atom": 0, "magnetic_order": "none"}, "run_times": {"this_property": ["r²SCAN+rVV10 single point with band energies, 6 runs (4 atoms, 100 k-points): from 10 s (bands at 66 k-points) to 29 s (bands at 320 k-points) on 4 vCPUs (Intel Xeon), summing to 2.0 min.", "BoltzTraP2, band interpolation and Boltzmann transport (4 atoms, 4 bands, 719 irreducible k-points): 46 s on 4 vCPUs (AMD EPYC).", "Together these used 11 vCPU-minutes."]}}